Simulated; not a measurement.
{"material": "Fm-3m Mg₂Sn(111) on P6₃/mmc LaSeF(0001)", "family": "junctions of semiconductors and insulators", "design": {"substrate": "LaSeF", "film": "Mg2Sn", "fit": 1}, "method": "One abrupt interface between two stoichiometric slabs in vacuum, at 0 K, with the film strained to the substrate. Indices are on the axes of each space group's standard setting. Each crystal was relaxed beforehand in r²SCAN+rVV10 in VASP. The learned potential PET-MAD ranked its faces and endings, and with D3 chose the arrangement, and but for magnetic metals and some other magnets set the film's thinning and inner displacements and each slab's far face, which DFT holds as they are. r²SCAN+rVV10 in our DFT code (PAW, 480 eV, dipole correction) relaxed up to 6 Å on each side of the interface, and the same atoms of each slab alone, for up to three pairs of endings. The values are those of the pair with the highest work of separation less the cost of its two cuts, which is the potential's less what the bare slabs gain in DFT. Band edges are those of the unstrained bulk crystals in HSE06, plus any spin–orbit shift from r²SCAN in VASP, lined up by the atoms' potentials in each slab's middle, and followed to the interface along any field there.", "check_against_measurements": {"summary": "The valence offsets were compared with published measurements on 103 pairs, whatever face was measured, and the conduction offsets on 40, many of them derived from measured gaps. They were 0.91 and 0.93 eV off (root mean square). Half of the valence offsets were within 0.38 eV, but 19 missed by over 1 eV, and the worst by 3.9 eV. Sorted afterwards, those with a face that is said to be made neutral by a partly filled plane, or with a warning of a field, did no better than predicting no change, and those with a gap of over 6 eV were about 1.2 eV off. The work and the dipole are unchecked. About a fifth of the library was added after this comparison: most of its magnets, ordered alloys and semimetals, every crystal of over 24 atoms, and those with Pr, Nd or a noble gas.", "properties": {"valence offset": {"bar": "missed, with a mean error in a change of 0.92 eV, against a bar of 0.35 and 1.76 for predicting no change", "least_change_taken_as_resolved": "0.95 eV"}, "conduction offset": {"bar": "missed, with a mean error in a change of 0.70 eV, against a bar of 0.35 and 1.42 for predicting no change", "least_change_taken_as_resolved": "0.95 eV"}}}, "known_limit": "Our DFT code often warns that a k-mesh, which is shifted off Γ, lacks the crystal's symmetry. For 107 bulk crystals with that warning, the HSE06 gaps were within 0.1 eV of VASP's. Its effect on the slabs is untested.", "warnings": ["Nothing tests how far the two crystals would react in time, or whether this interface could be grown. Other faces, endings or oxygen contents can give very different values."], "caution": "Some of these results are doubtful; see the notes after them.", "substrate": {"formula": "LaSeF", "space_group": "P6_3/mmc", "lattice_lengths_A": [4.205, 4.205, 8.193], "face": "(0001)", "cells_in_the_ending": 2, "outer_planes_before_relaxing": "LaF, Se₂ at 2.0 Å", "on_the_relaxed_bare_face": "each element's outermost atom lies at a depth of 0.0 Å for F, 1.1 Å for La and 2.7 Å for Se", "hse06_gap_eV": 2.45, "r2scan_rvv10_gap_without_spin_orbit_coupling_eV": 2.08, "spin_orbit_coupling_included": true, "bare_ionisation_energy_eV": 4.54, "bare_electron_affinity_eV": 2.09}, "film": {"formula": "Mg2Sn", "space_group": "Fm-3m", "lattice_lengths_A": [6.737, 6.737, 6.737], "face": "(111)", "cells_in_the_ending": 1, "outer_planes_before_relaxing": "Mg, Sn at 1.0 Å, Mg at 1.9 Å", "on_the_relaxed_bare_face": "each element's outermost atom lies at a depth of 0.0 Å for Mg and 0.6 Å for Sn", "note": "The lattice lengths are the unstrained crystal's, and the bare levels the strained film's.", "hse06_gap_eV": 0.04, "r2scan_rvv10_gap_without_spin_orbit_coupling_eV": 0.2, "spin_orbit_coupling_included": true, "bare_ionisation_energy_eV": 3.37, "bare_electron_affinity_eV": 3.32}, "fit": "3 cells of Mg₂Sn(111) on 4 of LaSeF(0001), with [11-2] along [11-20], in 61.3 Å² and 114 atoms; the film is strained by +1.9% and +1.9% in the plane and −0.8% along its normal", "values": {"valence_offset_eV": 1.67, "conduction_offset_eV": -0.74, "work_of_separation_J_per_m2": 0.67, "shortest_distance_across_A": 1.93, "interface_dipole_eV": 0.49, "alignment": "straddling (type I), with the lower conduction edge in Mg₂Sn and the higher valence edge in Mg₂Sn"}, "standard_errors": {}, "definitions": {"valence_offset_eV": "The film's valence edge less the substrate's.", "conduction_offset_eV": "The film's conduction edge less the substrate's.", "work_of_separation_J_per_m2": "The energy to part the interface into two relaxed slabs, with the film still strained.", "shortest_distance_across_A": "The shortest distance between an atom of the substrate and one of the film.", "interface_dipole_eV": "How far joining raises the film's levels against the substrate's, from where a common vacuum level puts them."}, "search": ["the learned potential PET-MAD, with D3's dispersion, relaxed 32 placings of 2 pairs of endings, and has a work of separation of 0.68 J/m² for this one", "LaSeF(0001) is made neutral by a partly filled outer plane, and ends, before relaxing and in 2 cells of its face, in LaF, Se₂ at 2.0 Å", "Mg₂Sn ends, before relaxing and in one cell of its face, in Mg, Sn at 1.0 Å, Mg at 1.9 Å"], "other_endings": ["in the same DFT with LaSeF ending in Se, La₂F₂ at 2.0 Å, which ranks 0.23 J/m² behind: valence offset +2.79 eV, conduction offset +0.38 eV, dipole −0.95 eV and work of separation 0.51 J/m², with a bare ionisation energy of 7.10 eV for LaSeF and Mg–Se nearest across (its joined cell's furthest atom, of F, moved 0.54 Å; less sure, for a field in a slab and charge in r²SCAN's own bands)"], "bonding": "shortest distance across 1.93 Å (Mg–F, the film's atom first); contacts within 1.17 times their covalent radii and 0.7 Å of both atoms' shortest: Mg–F 3.3 per nm² at 1.93 Å, Sn–La 3.3 per nm² at 3.56–3.86 Å", "structure": {"cell_A": [[-8.411, 0.0, 0.0], [4.205, -7.284, 0.0], [0.0, 0.0, 57.6]], "symbols": "La F Se Se La F La F Se Se La F La F Se Se La F La F Se Se La F La F Se Se La F La F Se Se La F La F Se Se La F La F Se Se La F La F Se Se La F La F Se Se La F Mg Sn Mg Mg Sn Mg Mg Sn Mg Mg Sn Mg Mg Sn Mg Mg Sn Mg Mg Sn Mg Mg Sn Mg Mg Sn Mg Mg Sn Mg Mg Sn Mg Mg Sn Mg Mg Sn Mg Mg Sn Mg Mg Sn Mg Mg Sn Mg Mg Sn Mg Mg Sn Mg", "substrate_atoms": 60, "positions_from_the_learned_potential_A": [[-2.31, -6.2, 7.83], [-3.64, -4.53, 6.72], [2.1, -3.64, 9.5], [-2.14, -3.66, 9.43], [-2.09, -1.21, 11.5], [-0.02, -2.44, 11.5], [-4.21, -4.86, 11.52], [-2.07, -6.06, 11.53], [2.1, -3.64, 13.57], [-2.1, -3.64, 13.57], [0.0, -2.43, 15.61], [-2.1, -1.21, 15.61], [-2.1, -6.07, 15.61], [-4.21, -4.86, 15.61], [2.1, -3.64, 17.66], [-2.1, -3.64, 17.66], [-2.1, -1.21, 19.71], [0.0, -2.43, 19.71], [-4.21, -4.86, 19.71], [-2.1, -6.07, 19.71], [2.1, -3.64, 21.76], [-2.1, -3.64, 21.76], [-0.02, -2.43, 23.78], [-2.09, -1.21, 23.81], [-2.09, -6.06, 23.8], [-4.25, -4.84, 23.83], [2.06, -3.73, 26.03], [-2.05, -3.65, 25.79], [-3.96, -4.7, 27.48], [-3.02, -6.62, 28.61], [-4.42, -2.56, 7.83], [-5.74, -0.89, 6.72], [4.2, -7.28, 9.5], [-4.24, -0.02, 9.43], [0.01, -4.85, 11.5], [2.09, -6.08, 11.5], [-6.31, -1.22, 11.52], [-4.18, -2.41, 11.53], [0.0, 0.0, 13.57], [-4.21, -0.0, 13.57], [2.1, -6.07, 15.61], [0.0, -4.86, 15.61], [-4.21, -2.43, 15.61], [-6.31, -1.21, 15.61], [0.0, 0.0, 17.66], [-4.21, -0.0, 17.66], [0.0, -4.86, 19.71], [2.1, -6.07, 19.71], [-6.31, -1.21, 19.71], [-4.21, -2.43, 19.71], [0.0, 0.0, 21.76], [-4.21, -0.0, 21.76], [2.09, -6.09, 23.82], [0.04, -4.84, 23.8], [-4.18, -2.41, 23.79], [-6.33, -1.27, 23.86], [-4.19, -7.24, 25.83], [-0.03, -7.25, 25.82], [-6.18, -1.17, 27.41], [-4.14, -2.36, 28.26], [2.02, -6.7, 50.88], [-3.59, -6.7, 50.28], [-4.99, -4.27, 49.21], [-3.59, -6.7, 47.31], [-4.99, -4.27, 46.32], [2.02, -6.7, 45.37], [-4.99, -4.27, 43.41], [2.02, -6.7, 42.46], [-3.59, -6.7, 41.51], [2.02, -6.7, 39.55], [-3.59, -6.7, 38.6], [-4.99, -4.27, 37.65], [-3.59, -6.7, 35.69], [-4.99, -4.27, 34.74], [2.04, -6.7, 33.71], [-5.0, -4.24, 31.87], [2.02, -6.68, 30.73], [-3.54, -6.75, 30.47], [-6.39, -1.85, 50.88], [-3.59, -1.85, 50.28], [-0.78, -6.7, 49.21], [-3.59, -1.84, 47.31], [-0.78, -6.7, 46.32], [-6.39, -1.84, 45.37], [-0.79, -6.7, 43.41], [-6.39, -1.84, 42.46], [-3.59, -1.84, 41.51], [-6.39, -1.84, 39.55], [-3.59, -1.84, 38.6], [-0.78, -6.7, 37.65], [-3.59, -1.84, 35.69], [-0.78, -6.7, 34.74], [-6.4, -1.84, 33.76], [-0.7, -6.72, 31.86], [-6.4, -1.91, 30.86], [-3.53, -1.85, 30.01], [-2.19, -4.27, 50.88], [0.62, -4.28, 50.28], [-0.78, -1.85, 49.21], [0.62, -4.27, 47.31], [-0.78, -1.84, 46.32], [-2.19, -4.27, 45.37], [-0.79, -1.84, 43.41], [-2.19, -4.27, 42.46], [0.62, -4.27, 41.51], [-2.19, -4.27, 39.55], [0.62, -4.27, 38.6], [-0.78, -1.84, 37.65], [0.61, -4.27, 35.69], [-0.78, -1.84, 34.74], [-2.18, -4.28, 33.75], [-0.81, -1.9, 31.86], [-2.17, -4.25, 30.84], [0.58, -4.3, 30.02]], "relaxed_positions_A": [[-2.31, -6.2, 7.83], [-3.64, -4.53, 6.72], [2.1, -3.64, 9.5], [-2.14, -3.66, 9.43], [-2.09, -1.21, 11.5], [-0.02, -2.44, 11.5], [-4.21, -4.86, 11.52], [-2.07, -6.06, 11.53], [2.1, -3.64, 13.57], [-2.1, -3.64, 13.57], [0.0, -2.43, 15.61], [-2.1, -1.21, 15.61], [-2.1, -6.07, 15.61], [-4.21, -4.86, 15.61], [2.1, -3.64, 17.66], [-2.1, -3.64, 17.66], [-2.1, -1.21, 19.71], [0.0, -2.43, 19.71], [-4.21, -4.86, 19.71], [-2.1, -6.07, 19.71], [2.1, -3.64, 21.76], [-2.1, -3.64, 21.76], [-0.02, -2.43, 23.8], [-2.09, -1.21, 23.81], [-2.09, -6.06, 23.8], [-4.25, -4.84, 23.83], [2.07, -3.7, 26.01], [-2.07, -3.65, 25.81], [-3.99, -4.71, 27.5], [-3.01, -6.61, 28.62], [-4.42, -2.56, 7.83], [-5.74, -0.89, 6.72], [4.2, -7.28, 9.5], [-4.24, -0.02, 9.43], [0.01, -4.85, 11.5], [2.09, -6.08, 11.5], [-6.31, -1.22, 11.52], [-4.18, -2.41, 11.53], [0.0, 0.0, 13.57], [-4.21, 0.0, 13.57], [2.1, -6.07, 15.61], [0.0, -4.86, 15.61], [-4.21, -2.43, 15.61], [-6.31, -1.21, 15.61], [0.0, 0.0, 17.66], [-4.21, 0.0, 17.66], [0.0, -4.86, 19.71], [2.1, -6.07, 19.71], [-6.31, -1.21, 19.71], [-4.21, -2.43, 19.71], [0.0, 0.0, 21.76], [-4.21, 0.0, 21.76], [2.09, -6.08, 23.82], [0.03, -4.83, 23.8], [-4.19, -2.42, 23.81], [-6.33, -1.27, 23.86], [-4.2, -7.24, 25.84], [-0.01, -7.25, 25.81], [-6.17, -1.16, 27.41], [-4.18, -2.38, 28.28], [2.03, -6.71, 50.92], [-3.58, -6.71, 50.32], [-4.98, -4.28, 49.24], [-3.58, -6.71, 47.35], [-4.98, -4.28, 46.36], [2.03, -6.71, 45.4], [-4.99, -4.28, 43.45], [2.03, -6.71, 42.5], [-3.58, -6.71, 41.54], [2.02, -6.71, 39.59], [-3.58, -6.71, 38.64], [-4.98, -4.28, 37.68], [-3.58, -6.71, 35.73], [-4.98, -4.28, 34.78], [2.04, -6.69, 33.76], [-4.99, -4.27, 31.89], [2.04, -6.68, 30.74], [-3.53, -6.75, 30.47], [-6.38, -1.85, 50.92], [-3.58, -1.85, 50.32], [-0.77, -6.71, 49.24], [-3.58, -1.85, 47.35], [-0.78, -6.71, 46.36], [-6.38, -1.85, 45.4], [-0.78, -6.71, 43.45], [-6.39, -1.85, 42.5], [-3.58, -1.85, 41.54], [-6.39, -1.85, 39.59], [-3.58, -1.85, 38.64], [-0.78, -6.71, 37.68], [-3.58, -1.85, 35.73], [-0.78, -6.71, 34.78], [-6.39, -1.85, 33.82], [-0.69, -6.71, 31.88], [-6.38, -1.92, 30.89], [-3.51, -1.85, 30.01], [-2.18, -4.28, 50.92], [0.62, -4.28, 50.32], [-0.77, -1.85, 49.24], [0.62, -4.28, 47.35], [-0.78, -1.85, 46.36], [-2.18, -4.28, 45.4], [-0.78, -1.85, 43.45], [-2.18, -4.28, 42.5], [0.62, -4.28, 41.54], [-2.18, -4.28, 39.59], [0.62, -4.28, 38.64], [-0.78, -1.85, 37.68], [0.62, -4.28, 35.73], [-0.78, -1.85, 34.78], [-2.18, -4.27, 33.8], [-0.81, -1.89, 31.89], [-2.16, -4.26, 30.87], [0.6, -4.29, 30.03]], "largest_force_eV_per_A": 0.04}, "notes_on_the_results": {"warnings": ["LaSeF's bare levels, and so the dipole, are those of its partly filled plane, and may be far from a real surface's. So may the line-up, where the crystals hardly bond.", "r²SCAN all but closes Mg₂Sn's gap, so its edges are less sure.", "The joined cell has rearranged, moving an atom of F in LaSeF by 1.3 Å, and another search could end elsewhere."]}, "run_times": ["structure search with the learned potential PET-MAD and D3 (114 atoms): 130 s on 16 vCPUs (AMD EPYC).", "r²SCAN+rVV10 potentials and edges of a bulk crystal in our DFT code, 2 runs (3 to 6 atoms): 4 to 6 s each on 16 vCPUs (AMD EPYC).", "HSE06 band edges of a bulk crystal in our DFT code, 2 runs (3 to 6 atoms): 6 to 10 s each on 16 vCPUs (AMD EPYC).", "r²SCAN+rVV10 relaxation of a slab in our DFT code, 5 runs (54 to 114 atoms): 19 to 374 s each on 16 vCPUs (AMD EPYC, Intel Xeon).", "r²SCAN+rVV10 single point of a slab in our DFT code, 5 runs (54 to 114 atoms): 55 to 215 s each on 16 vCPUs (AMD EPYC, Intel Xeon)."]}